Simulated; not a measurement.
{"formula": "La2NiAg", "space_group": "P2_1/m", "property": "plasma frequency and Fermi velocity", "method": {"name": "r²SCAN", "program": "The DFT code and BoltzTraP2 26.3.1", "known_error": "In our tests on 28 metals, its plasma frequencies missed the measured ones by 13% in the median and were mostly too high, most of all in the magnets Fe and FeSn, at 1.7 and 2.6 times the measured."}, "notes": ["BoltzTraP2 interpolated the bands from 5735 irreducible k-points. The sums over the Fermi surface are at 300 K, without spin–orbit coupling. The plasma frequency is Drude's, unscreened. All electrons are taken to have one mean free path λ, which isn't calculated. Correlations that make electrons heavier are left out."], "structure": {"cell": {"a": 5.93, "b": 4.54, "c": 8.112, "beta": 108.37}, "sites": [["La", "2e", 0.2305, 0.25, 0.1575], ["La", "2e", 0.2389, 0.25, 0.7203], ["Ni", "2e", 0.6596, 0.25, 0.0353], ["Ag", "2e", 0.657, 0.25, 0.5389]], "relaxed_in": "r²SCAN", "starting_structure": "a guess, made by putting other elements into another crystal's structure, and relaxing or resizing it with learned potentials"}, "values": {"plasma_frequency_eV": 3.33, "rms_fermi_velocity_1e5_m_per_s": 3.58, "resistivity_times_mean_free_path_1e-16_ohm_m2": 17.1, "lowest_plasma_frequency_eV": 2.68, "highest_plasma_frequency_eV": 4.04, "resistivity_times_mean_free_path_along_best_axis_1e-16_ohm_m2": 11.8, "resistivity_times_mean_free_path_along_worst_axis_1e-16_ohm_m2": 24.9}, "ground_state": {"method": "r²SCAN", "program": "dft", "energy_above_hull_meV_per_atom": 4, "magnetic_order": "none"}, "notes_on_the_results": {"notes": ["The plasma frequency is 4.04 eV along b, 3.12 at 14° from the normal to the bc plane and 2.68 at 14° from c, with a root mean square of 3.33. On their own k-mesh, these sums have 0.86 states per eV and atom at the Fermi level.", "The resistivity times λ is 11.8 × 10⁻¹⁶ Ω m² along b, 19.6 at 12° from the normal to the bc plane and 24.9 at 12° from c, with a harmonic mean of 17.1."]}, "run_times": {"this_property": ["r²SCAN single point with band energies, 13 runs (8 atoms, 240 k-points): from 14 s (bands at 104 k-points) to 72 s (bands at 1,434 k-points) on 16 vCPUs (AMD EPYC), summing to 7.6 min.", "BoltzTraP2, band interpolation and Boltzmann transport, 4 runs (8 atoms, 6 bands): from 4 s (104 irreducible k-points) to 22 s (2,050 irreducible k-points) on 4 vCPUs, summing to 34 s.", "BoltzTraP2, band interpolation and Boltzmann transport (8 atoms, 6 bands, 5,735 irreducible k-points): 77 s on 32 vCPUs (Intel Xeon).", "Together these used 2.8 vCPU-hours."]}}